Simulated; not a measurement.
{"formula": "La2Ni3InSi4", "space_group": "P-4m2", "property": "plasma frequency and Fermi velocity", "method": {"name": "r²SCAN", "program": "The DFT code and BoltzTraP2 26.3.1", "known_error": "In our tests on 28 metals, its plasma frequencies missed the measured ones by 13% in the median and were mostly too high, most of all in the magnets Fe and FeSn, at 1.7 and 2.6 times the measured."}, "notes": ["BoltzTraP2 interpolated the bands from 300 irreducible k-points. The sums over the Fermi surface are at 300 K, without spin–orbit coupling. The plasma frequency is Drude's, unscreened. All electrons are taken to have one mean free path λ, which isn't calculated. Correlations that make electrons heavier are left out."], "values": {"plasma_frequency_eV": 4.05, "rms_fermi_velocity_1e5_m_per_s": 5.41, "resistivity_times_mean_free_path_1e-16_ohm_m2": 17.2, "lowest_plasma_frequency_eV": 2.18, "highest_plasma_frequency_eV": 4.72, "resistivity_times_mean_free_path_along_best_axis_1e-16_ohm_m2": 12.9, "resistivity_times_mean_free_path_along_worst_axis_1e-16_ohm_m2": 51.0}, "structure": {"cell": {"a": 4.144, "c": 10.112}, "sites": [["La", "2g", 0, 0.5, 0.2666], ["Ni", "1a", 0, 0, 0], ["Ni", "2g", 0, 0.5, 0.6113], ["In", "1b", 0.5, 0.5, 0], ["Si", "1c", 0.5, 0.5, 0.5], ["Si", "1d", 0, 0, 0.5], ["Si", "2g", 0, 0.5, 0.8441]], "relaxed_in": "r²SCAN", "starting_structure": "a guess, made by putting other elements into a known structure and scaling its cell"}, "ground_state": {"method": "r²SCAN", "program": "dft", "energy_above_hull_meV_per_atom": 57, "magnetic_order": "none"}, "notes_on_the_results": {"notes": ["The plasma frequency is 4.72 eV in the ab plane and 2.18 along c, with a root mean square of 4.05. On their own k-mesh, these sums have 0.37 states per eV and atom at the Fermi level.", "The resistivity times λ is 12.9 × 10⁻¹⁶ Ω m² in the ab plane and 51.0 along c, with a harmonic mean of 17.2."]}, "run_times": {"this_property": ["r²SCAN single point with band energies (10 atoms, 256 k-points, bands at 56 k-points): 20 s on 4 vCPUs (AMD EPYC).", "r²SCAN single point with band energies, 4 runs (10 atoms, 256 k-points): from 14 s (bands at 126 k-points) to 23 s (bands at 320 k-points) on 16 vCPUs (AMD EPYC), summing to 76 s.", "BoltzTraP2, band interpolation and Boltzmann transport, 3 runs (10 atoms, 5 bands): from 3 s (56 irreducible k-points) to 4 s (300 irreducible k-points) on 4 vCPUs (AMD EPYC), summing to 10 s.", "Together these used 22 vCPU-minutes."]}}